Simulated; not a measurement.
{"material": "amorphous Si₅₇Ta₃₃Al₁₀ oxynitride with 17% N", "family": "silicate, aluminate and oxynitride glasses", "design": {"Al": 10, "Mg": 0, "Sr": 0, "La": 0, "Y": 0, "Sc": 0, "Ta": 33, "Ti": 0, "nitrogen": 17}, "nominal_atomic_percent": {"Si": 19.33, "Ta": 11.19, "Al": 3.39, "O": 54.86, "N": 11.24}, "method": "One small cell of this glass, which a learned potential quenched from the melt. r²SCAN in the DFT code relaxed the atoms without spin, in a cell whose volume the potential had set, and HSE06 was run on the result. A gap lies between a cell's highest filled and lowest empty levels at Γ, so tail and defect states count. The formation energy is from the elements' crystals and O₂ and N₂ molecules, with no correction. The quench is many orders of magnitude faster than any real melt's, and the glass has no hydrogen or pores, so a deposited film may be denser or lighter. This composition may crystallise, unmix or lose nitrogen when it is really melted.", "check_against_measurements": "None of these values has been checked against measurements.", "atoms_in_the_cell": {"Al": 4, "N": 9, "O": 45, "Si": 15, "Ta": 9}, "shows_crystalline_order": false, "formation_energy_ev_per_atom": -2.569, "r2scan_gap_ev": 2.244, "hse06_gap_ev": 3.197, "relaxation": {"converged": true, "steps": 14, "energy_change_ev": -0.427, "largest_force_left_ev_per_angstrom": 0.018}, "structure_from_the_learned_potential": {"cubic_cell_side_angstrom": 10.646, "positions_angstrom": {"Al": [[2.732, 1.175, 8.387], [4.853, 4.706, 5.18], [7.44, 1.582, 3.657], [7.663, 4.792, 6.587]], "N": [[4.258, 8.445, 10.156], [10.06, 2.184, 1.447], [4.426, 0.218, 8.092], [4.469, 1.401, 2.668], [7.778, 6.403, 2.583], [1.996, 0.785, 3.926], [6.203, 5.948, 10.2], [0.633, 2.838, 4.781], [7.26, 1.533, 1.863]], "O": [[4.96, 3.564, 8.798], [6.02, 4.414, 6.398], [2.195, 7.445, 1.322], [10.13, 9.407, 8.318], [3.659, 5.395, 6.348], [9.682, 4.899, 3.928], [5.323, 5.656, 3.818], [4.216, 0.86, 5.448], [1.26, 7.463, 7.427], [1.99, 2.014, 9.783], [0.181, 9.412, 5.667], [5.285, 0.604, 0.211], [1.442, 4.742, 0.811], [2.723, 10.299, 1.394], [8.007, 6.158, 5.476], [6.635, 0.136, 4.146], [3.007, 9.305, 6.416], [10.348, 6.54, 1.611], [1.814, 2.068, 1.873], [5.404, 3.212, 0.793], [8.207, 9.177, 5.236], [1.673, 4.941, 8.258], [2.941, 2.774, 7.329], [8.868, 0.53, 10.477], [8.753, 5.361, 0.087], [5.665, 9.339, 6.075], [9.944, 10.379, 3.476], [3.766, 3.163, 4.718], [10.267, 3.577, 9.613], [9.913, 5.907, 8.374], [6.132, 8.196, 3.712], [1.61, 0.778, 6.946], [7.184, 9.507, 9.273], [7.851, 2.938, 10.373], [3.724, 5.879, 9.598], [1.046, 6.922, 9.93], [0.289, 9.359, 0.247], [5.071, 6.954, 1.577], [8.997, 3.704, 6.231], [8.542, 7.991, 0.377], [6.234, 2.634, 4.363], [9.039, 2.227, 4.036], [7.813, 4.524, 8.421], [9.775, 7.597, 4.019], [2.064, 9.969, 9.019]], "Si": [[1.095, 6.346, 0.843], [8.77, 6.277, 4.06], [2.859, 0.91, 2.442], [0.83, 6.296, 8.43], [4.813, 1.916, 4.278], [6.652, 9.314, 4.762], [5.631, 1.711, 1.39], [8.763, 6.58, 1.169], [4.364, 10.2, 6.51], [6.046, 6.755, 2.89], [9.714, 3.554, 4.84], [9.187, 4.758, 9.286], [4.8, 6.798, 10.565], [9.683, 9.126, 4.554], [8.489, 1.841, 0.751]], "Ta": [[6.329, 4.121, 9.977], [2.192, 9.025, 0.137], [5.387, 9.932, 9.537], [9.197, 9.436, 9.94], [2.195, 2.021, 5.528], [0.884, 2.987, 0.278], [0.16, 1.446, 3.198], [3.554, 4.638, 8.014], [1.219, 9.365, 7.227]]}}, "structure_relaxed_by_dft": {"cubic_cell_side_angstrom": 10.646, "positions_angstrom": {"Al": [[2.924, 1.46, 8.31], [4.694, 4.839, 5.139], [7.401, 1.543, 3.671], [7.473, 4.763, 6.582]], "N": [[4.437, 8.567, 10.212], [10.078, 2.201, 1.458], [4.419, 0.267, 8.094], [4.48, 1.453, 2.697], [7.78, 6.359, 2.547], [2.011, 0.85, 3.963], [6.284, 5.947, 10.263], [0.54, 2.776, 4.855], [7.261, 1.559, 1.878]], "O": [[4.909, 3.642, 8.892], [5.724, 4.607, 6.551], [2.192, 7.34, 1.226], [10.162, 9.441, 8.389], [3.472, 5.566, 6.207], [9.645, 4.851, 3.976], [5.335, 5.618, 3.763], [4.218, 0.899, 5.464], [1.187, 7.388, 7.398], [2.083, 1.96, 9.788], [0.166, 9.375, 5.724], [5.276, 0.744, 0.197], [1.435, 4.678, 0.782], [2.782, 10.272, 1.465], [7.86, 6.068, 5.414], [6.586, 0.098, 4.108], [3.009, 9.316, 6.402], [10.345, 6.513, 1.649], [1.786, 1.988, 1.861], [5.449, 3.308, 0.893], [8.195, 9.215, 5.266], [1.83, 4.928, 8.317], [3.054, 2.909, 7.229], [8.905, 0.547, 10.536], [8.894, 5.355, 10.644], [5.649, 9.352, 6.084], [10.001, 10.342, 3.508], [3.736, 3.21, 4.699], [10.306, 3.461, 9.557], [9.961, 5.637, 8.194], [6.173, 8.138, 3.753], [1.709, 0.831, 7.039], [7.23, 9.585, 9.261], [7.919, 2.966, 10.378], [3.912, 6.158, 9.336], [0.863, 6.811, 9.9], [0.325, 9.373, 0.326], [5.085, 6.991, 1.559], [8.72, 3.589, 6.159], [8.603, 7.958, 0.33], [6.249, 2.635, 4.432], [9.024, 2.168, 3.997], [7.756, 4.48, 8.398], [9.719, 7.562, 4.088], [2.072, 9.543, 9.045]], "Si": [[1.039, 6.27, 0.797], [8.724, 6.23, 4.059], [2.892, 0.911, 2.468], [0.821, 6.175, 8.397], [4.805, 1.976, 4.317], [6.641, 9.3, 4.772], [5.64, 1.786, 1.42], [8.773, 6.536, 1.125], [4.36, 10.227, 6.521], [6.048, 6.741, 2.861], [9.608, 3.493, 4.863], [9.172, 4.625, 9.222], [4.926, 6.91, 10.526], [9.672, 9.092, 4.618], [8.502, 1.878, 0.783]], "Ta": [[6.325, 4.136, 10.01], [2.155, 8.997, 0.223], [5.444, 10.039, 9.556], [9.179, 9.461, 9.951], [2.172, 2.044, 5.558], [0.903, 2.929, 0.236], [0.164, 1.425, 3.227], [3.702, 4.832, 7.898], [1.277, 9.271, 7.265]]}}, "run_times": ["a learned potential's quench at 7 K/ps in LAMMPS, 4 melts to a run, 4 runs (398 to 401 atoms): 3,116 to 3,904 s each on 4 vCPUs (AMD EPYC).", "a learned potential's quench of 6 small cells in LAMMPS (80 atoms): 336 s on 4 vCPUs (AMD EPYC).", "r²SCAN relaxation, 6 runs (80 to 82 atoms): 40 to 164 s each on 16 vCPUs (Intel Xeon).", "r²SCAN single point, 6 runs (80 to 82 atoms): 12 to 18 s each on 16 vCPUs (Intel Xeon).", "HSE06 single point, 6 runs (80 to 82 atoms): 20 to 60 s each on 16 vCPUs (Intel Xeon)."]}